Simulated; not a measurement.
{"formula": "Ca2Cu3Ga5", "space_group": "Ibam", "property": "plasma frequency and Fermi velocity", "method": {"name": "r²SCAN", "program": "The DFT code and BoltzTraP2 26.3.1", "known_error": "In our tests on 28 metals, its plasma frequencies missed the measured ones by 13% in the median and were mostly too high, most of all in the magnets Fe and FeSn, at 1.7 and 2.6 times the measured."}, "notes": ["BoltzTraP2 interpolated the bands from 6141 irreducible k-points. The sums over the Fermi surface are at 300 K, without spin–orbit coupling. The plasma frequency is Drude's, unscreened. All electrons are taken to have one mean free path λ, which isn't calculated. Correlations that make electrons heavier are left out."], "values": {"plasma_frequency_eV": 5.21, "rms_fermi_velocity_1e5_m_per_s": 7.04, "resistivity_times_mean_free_path_1e-16_ohm_m2": 13.5, "lowest_plasma_frequency_eV": 5.09, "highest_plasma_frequency_eV": 5.38, "resistivity_times_mean_free_path_along_best_axis_1e-16_ohm_m2": 12.1, "resistivity_times_mean_free_path_along_worst_axis_1e-16_ohm_m2": 14.9}, "structure": {"cell": {"a": 10.41, "b": 11.668, "c": 5.856}, "sites": [["Ca", "8j", 0.245, 0.3708, 0], ["Cu", "4a", 0, 0, 0.25], ["Cu", "8j", 0.1261, 0.6268, 0], ["Ga", "4b", 0.5, 0, 0.25], ["Ga", "8g", 0, 0.2448, 0.25], ["Ga", "8j", 0.1427, 0.1129, 0]], "relaxed_in": "r²SCAN", "starting_structure": "a guess, made by putting other elements into a known structure and scaling its cell"}, "ground_state": {"method": "r²SCAN", "program": "dft", "energy_above_hull_meV_per_atom": 14, "magnetic_order": "none"}, "notes_on_the_results": {"notes": ["The plasma frequency is 5.38 eV along c, 5.15 along b and 5.09 along a, with a root mean square of 5.21. On their own k-mesh, these sums have 0.37 states per eV and atom at the Fermi level.", "The resistivity times λ is 12.1 × 10⁻¹⁶ Ω m² along c, 13.6 along b and 14.9 along a, with a harmonic mean of 13.5."]}, "run_times": {"this_property": ["r²SCAN single point with band energies, 20 runs (20 atoms, 144 k-points): from 21 s (bands at 51 k-points) to 4.9 min (bands at 767 k-points) on 16 vCPUs, summing to 39 min.", "BoltzTraP2, band interpolation and Boltzmann transport, 5 runs (20 atoms): from 5 s (9 bands, 106 irreducible k-points) to 26 s (9 bands, 1,976 irreducible k-points) on 4 vCPUs (AMD EPYC), summing to 49 s.", "BoltzTraP2, band interpolation and Boltzmann transport (20 atoms, 9 bands, 6,141 irreducible k-points): 2.1 min on 32 vCPUs (AMD EPYC).", "Together these used 12 vCPU-hours."]}}